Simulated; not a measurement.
{"formula": "KSbTeO6", "space_group": "P312", "property": "effective masses", "method": {"name": "r²SCAN without spin–orbit coupling or phonons, as the bare bands' conductivity masses, averaged over each edge's carriers at 300 K", "program": "The DFT code and BoltzTraP2 26.3.1", "known_error": "We have no test on bands as narrow as its holes', whose masses depend strongly on the functional, and whose real carriers often hop as small polarons, while in our tests the electrons' masses of 12 semiconductors were 8% off HSE06's."}, "notes": ["A carrier's mass is the harmonic mean over directions.", "The distance to the next band is the least at one k-point, among the states within 0.1 eV of the edge.", "Coordinates of k are in the reciprocal axes of the conventional cell.", "The remaining notes are on the crystal's structure and ground state.", "The gap in r²SCAN is typically 20 to 30% too narrow, by our tests."], "structure": {"cell": {"a": 5.247, "c": 5.983}, "sites": [["K", "1a", 0, 0, 0], ["Sb", "1d", "1/3", "2/3", 0.5], ["Te", "1f", "2/3", "1/3", 0.5], ["O", "6l", 0.3867, 0.0083, 0.6836]], "relaxed_in": "r²SCAN", "starting_structure": "a guess, made by putting other elements into a known structure and scaling its cell"}, "values": {"electron_mass_mₑ": 0.53, "electron_masses_by_direction_mₑ": {"in the ab plane": 0.44, "along c": 0.97}, "electron_density_of_states_mass_mₑ": 0.55, "effective_density_of_conduction_states_at_300_K_per_cm3": 1e+19, "conduction_bottom_at": "Γ", "distance_to_the_next_conduction_band_eV": 2.71, "hole_mass_mₑ": 9.9, "hole_masses_by_direction_mₑ": {"in the ab plane": 8.0, "along c": 19}, "hole_density_of_states_mass_mₑ": 14, "effective_density_of_valence_states_at_300_K_per_cm3": 1.4e+21, "valence_top_at": "near k = (0.66, −0.32, 0.24)", "distance_to_the_next_valence_band_eV": 0.02}, "ground_state": {"method": "r²SCAN", "program": "dft", "energy_above_hull_meV_per_atom": 0, "magnetic_order": "none"}, "run_times": {"this_property": ["r²SCAN single point with band energies, 4 runs (9 atoms, 81 k-points): from 6 s (bands at 1 k-point) to 22 s (bands at 162 k-points) on 4 vCPUs, summing to 48 s.", "r²SCAN single point with band energies, 2 runs (9 atoms, 81 k-points, bands at 320 k-points): 10 to 11 s each on 16 vCPUs.", "BoltzTraP2, band interpolation and Boltzmann transport (9 atoms, 6 bands, 233 irreducible k-points): 8 s on 4 vCPUs (AMD EPYC).", "Together these used 9.3 vCPU-minutes."]}}